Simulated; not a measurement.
{"material": "Pm-3m PrMg(100) on P4₃2₁2 Cu₂S(101)", "family": "metals on semiconductors and insulators", "design": {"substrate": "Cu2S", "film": "PrMg", "fit": 1}, "method": "One abrupt interface between two stoichiometric slabs in vacuum, at 0 K, with the film strained to the substrate. Indices are on the axes of each space group's standard setting. Each crystal was relaxed beforehand in r²SCAN+rVV10 in VASP. The learned potential PET-MAD ranked its faces and endings, and with D3 chose the arrangement, and but for magnetic metals and some other magnets set the film's thinning and inner displacements and each slab's far face, which DFT holds as they are. r²SCAN+rVV10 in our DFT code (PAW, 480 eV, dipole correction) relaxed up to 6 Å on each side of the interface, and the same atoms of each slab alone, for up to three pairs of endings. The values are those of the pair with the highest work of separation less the cost of its two cuts, which is the potential's less what the bare slabs gain in DFT. Band edges are those of the unstrained bulk crystals in HSE06, plus any spin–orbit shift from r²SCAN in VASP, lined up by the atoms' potentials in each slab's middle, and followed to the interface along any field there.", "check_against_measurements": {"summary": "The barriers were compared with published measurements on 249 pairs, whatever face was measured and with a pair's two barriers related by its measured gap, and were 0.45 eV off for electrons and 0.53 for holes (root mean square), with the largest misses on wide gaps. Their differences between two substrates under one metal beat predicting none, though for electrons only narrowly without the gaps of over 5 eV, but those between two metals on one substrate didn't: they were 0.44 eV off against 0.38, though 70% of those measured at 0.2 eV or more had the right sign. The works were compared with those of 62 pairs, mostly from liquid drops on ceramics or glass and then raised by 28% (the median by which the solid metals' calculated surface energies exceed their liquids' measured surface tensions), and were 0.76 J/m² too high on average, most of all on nitrides, SiC and diamond, and their differences were worse than predicting none (1.04 against 0.54 J/m²). The dipole is unchecked. Where two metals' barriers were calculated to differ by 0.65 eV or more, the measured difference was typically a third of that, so a ranking of metals is the calculation's, and may not hold in real contacts. The 25 electron barriers that were calculated at 0.6 eV or less, with 1.5 eV or more for holes, were 0.5 eV too low on average. About a fifth of the library was added after this comparison: most of its magnets, ordered alloys and semimetals, every crystal of over 24 atoms, and those with Pr, Nd or a noble gas. Eleven electron barriers with those metals, seven of them Cr's, were then 0.77 eV off, or 0.43 without Cr on BN, which was 2.2 eV too low. Three more were stopped unfinished.", "properties": {"electron barrier": {"bar": "missed, with an error in a change of substrate of 0.63 eV, against a bar of 0.40 and 1.31 for predicting no change", "least_change_taken_as_resolved": "0.65 eV"}, "hole barrier": {"bar": "missed, with an error in a change of substrate of 0.80 eV, against a bar of 0.40 and 1.71 for predicting no change", "least_change_taken_as_resolved": "0.8 eV"}}, "failed": {"a barrier's change between two metals on one substrate": "an error of 0.44 eV, against a bar of 0.40 and 0.38 for predicting no change", "work of separation": "an error in a change of 1.04 J/m², against a bar of 0.45 and 0.54 for predicting no change"}}, "known_limit": "Against measurements of liquid metals on crystals with a gap, this method's works of separation did worse than predicting no change. They are those of ideal, clean faces, and can be many times the measured ones, above all on diamond, SiC and nitrides.", "warnings": ["The 4f electrons of Pr are held in the core, as for a trivalent atom, by pslibrary's PAW files with an added f projector that was set by agreement with VASP.", "Nothing tests how far the two crystals would react in time, or whether this interface could be grown. Other faces, endings or oxygen contents can give very different values."], "caution": "Some of these results are doubtful; see the notes after them.", "substrate": {"formula": "Cu2S", "space_group": "P4_32_12", "lattice_lengths_A": [3.968, 3.968, 11.116], "face": "(101)", "cells_in_the_ending": 1, "outer_planes_before_relaxing": "Cu, S at 0.9 Å, Cu at 1.2 Å, Cu₂ at 1.6 Å", "on_the_relaxed_bare_face": "each element's outermost atom lies at a depth of 0.0 Å for S and 0.4 Å for Cu", "hse06_gap_eV": 1.32, "r2scan_rvv10_gap_without_spin_orbit_coupling_eV": 0.51, "spin_orbit_coupling_included": true, "bare_ionisation_energy_eV": 5.53, "bare_electron_affinity_eV": 4.21}, "film": {"formula": "PrMg", "space_group": "Pm-3m", "lattice_lengths_A": [3.909, 3.909, 3.909], "face": "(100)", "cells_in_the_ending": 1, "outer_planes_before_relaxing": "Pr, Mg at 2.0 Å", "on_the_relaxed_bare_face": "each element's outermost atom lies at a depth of 0.0 Å for Pr and 1.8 Å for Mg", "note": "The lattice lengths are the unstrained crystal's, and the bare levels the strained film's.", "bare_work_function_eV": 2.59}, "fit": "3 cells of PrMg(100) on 1 of Cu₂S(101), with [010] along [010], in 46.8 Å² and 90 atoms; the film is strained by +1.5% and +0.6% in the plane and −1.9% along its normal", "values": {"electron_barrier_eV": 0.46, "hole_barrier_eV": 0.86, "work_of_separation_J_per_m2": 2.53, "shortest_distance_across_A": 2.57, "interface_dipole_eV": -2.08}, "standard_errors": {}, "definitions": {"electron_barrier_eV": "The substrate's conduction edge less the Fermi level.", "hole_barrier_eV": "The Fermi level less the substrate's valence edge.", "work_of_separation_J_per_m2": "The energy to part the interface into two relaxed slabs, with the film still strained.", "shortest_distance_across_A": "The shortest distance between an atom of the substrate and one of the film.", "interface_dipole_eV": "How far joining raises the film's levels against the substrate's, from where a common vacuum level puts them."}, "search": ["the learned potential PET-MAD, with D3's dispersion, relaxed 32 placings of 2 pairs of endings, and has a work of separation of 2.71 J/m² for this one", "Cu₂S ends, before relaxing and in one cell of its face, in Cu, S at 0.9 Å, Cu at 1.2 Å, Cu₂ at 1.6 Å", "PrMg ends, before relaxing and in one cell of its face, in Pr, Mg at 2.0 Å", "the potential has no spin, and was given La in place of Pr"], "other_endings": ["in the same DFT with PrMg ending in Mg, Pr at 2.0 Å, which ranks 0.64 J/m² behind: electron barrier 0.39 eV, hole barrier 0.92 eV, dipole −1.07 eV and work of separation 1.90 J/m², with a bare work function of 3.54 eV for PrMg and Mg–Cu nearest across (its joined cell's furthest atom, of Cu, moved 2.34 Å; less sure, for a rearranged joined cell, a rearranged bare slab, the start of a reaction or of mixing and a slab that may have changed form)"], "bonding": "shortest distance across 2.57 Å (Mg–S, the film's atom first); contacts within 1.17 times their covalent radii and 0.7 Å of both atoms' shortest: Mg–S 2.1 per nm² at 2.57 Å, Pr–S 14.9 per nm² at 2.72–3.23 Å, Pr–Cu 29.9 per nm² at 2.87–3.39 Å, Mg–Cu 2.1 per nm² at 2.98 Å", "structure": {"cell_A": [[3.968, 0.0, 0.0], [0.0, 11.803, 0.0], [0.0, 0.0, 46.08]], "symbols": "Cu S Cu Cu Cu S S Cu Cu Cu S Cu Cu S Cu Cu Cu S S Cu Cu Cu S Cu Cu S Cu Cu Cu S S Cu Cu Cu S Cu Cu S Cu Cu Cu S S Cu Cu Cu S Cu Cu S Cu Cu Cu S S Cu Cu Cu S Cu Cu S Cu Cu Cu S S Cu Cu Cu S Cu Mg Pr Mg Pr Mg Pr Mg Pr Mg Pr Mg Pr Mg Pr Mg Pr Mg Pr", "substrate_atoms": 72, "positions_from_the_learned_potential_A": [[0.33, 9.28, 6.97], [2.31, 8.39, 6.58], [2.37, 1.16, 7.88], [2.31, 10.47, 7.75], [3.38, 7.19, 8.02], [0.28, 11.8, 7.57], [1.91, 3.26, 8.35], [3.88, 4.15, 8.84], [1.49, 8.33, 9.12], [0.45, 1.54, 9.42], [0.52, 6.28, 9.62], [0.3, 10.56, 9.51], [2.54, 5.67, 10.47], [2.29, 9.86, 10.57], [2.27, 3.01, 10.57], [3.64, 8.0, 10.98], [1.63, 0.18, 11.27], [3.65, 1.33, 11.52], [1.97, 4.51, 12.34], [0.01, 5.6, 12.66], [1.33, 9.55, 12.66], [0.65, 2.77, 12.97], [0.01, 7.8, 13.28], [3.96, 11.73, 13.3], [1.98, 7.15, 14.21], [1.99, 11.09, 14.23], [2.64, 4.32, 14.54], [3.32, 9.34, 14.85], [1.99, 1.48, 14.85], [3.96, 2.57, 15.16], [1.97, 5.85, 16.08], [1.33, 10.88, 16.39], [0.01, 6.94, 16.39], [0.65, 4.1, 16.71], [0.01, 9.13, 17.01], [3.96, 1.27, 17.03], [1.98, 8.49, 17.95], [1.99, 0.62, 17.97], [2.64, 5.65, 18.27], [1.99, 2.81, 18.59], [3.32, 10.67, 18.59], [3.96, 3.9, 18.9], [1.97, 7.18, 19.82], [0.01, 8.27, 20.13], [1.33, 0.41, 20.13], [0.65, 5.43, 20.45], [0.01, 10.47, 20.75], [3.96, 2.6, 20.77], [1.98, 9.82, 21.69], [1.99, 1.95, 21.71], [2.64, 6.99, 22.01], [1.99, 4.15, 22.33], [3.32, 0.2, 22.33], [3.96, 5.24, 22.64], [1.64, 8.36, 23.47], [3.55, 9.48, 23.83], [1.15, 1.44, 23.7], [0.19, 6.8, 24.4], [0.33, 11.47, 24.72], [3.63, 3.64, 24.21], [2.37, 10.71, 25.87], [1.65, 3.2, 25.09], [2.4, 8.19, 25.76], [3.03, 1.43, 25.48], [0.94, 7.18, 27.58], [3.16, 6.1, 26.36], [1.0, 11.1, 29.25], [1.16, 4.82, 26.57], [0.29, 0.02, 27.22], [0.44, 9.4, 26.42], [3.24, 2.14, 27.68], [1.2, 2.96, 28.49], [1.05, 6.94, 39.5], [3.03, 8.91, 37.51], [1.05, 6.94, 35.52], [3.02, 8.7, 33.56], [1.05, 7.06, 31.15], [2.9, 9.06, 28.84], [1.05, 3.0, 39.5], [3.03, 4.97, 37.51], [1.05, 3.0, 35.52], [3.04, 5.13, 33.48], [1.09, 3.48, 31.39], [3.13, 5.06, 29.01], [1.05, 10.87, 39.5], [3.03, 1.04, 37.51], [1.05, 10.87, 35.52], [3.03, 1.14, 33.43], [1.03, 10.56, 31.75], [3.04, 1.15, 30.22]], "relaxed_positions_A": [[0.33, 9.28, 6.97], [2.31, 8.39, 6.58], [2.37, 1.16, 7.88], [2.31, 10.47, 7.75], [3.38, 7.19, 8.02], [0.28, 11.8, 7.57], [1.91, 3.26, 8.35], [3.88, 4.15, 8.84], [1.49, 8.33, 9.12], [0.45, 1.54, 9.42], [0.52, 6.28, 9.62], [0.3, 10.56, 9.51], [2.54, 5.67, 10.47], [2.29, 9.86, 10.57], [2.27, 3.01, 10.57], [3.64, 8.0, 10.98], [1.63, 0.18, 11.27], [3.65, 1.33, 11.52], [1.97, 4.51, 12.34], [0.01, 5.6, 12.66], [1.33, 9.55, 12.66], [0.65, 2.77, 12.97], [0.01, 7.8, 13.28], [3.96, 11.73, 13.3], [1.98, 7.15, 14.21], [1.99, 11.09, 14.23], [2.64, 4.32, 14.54], [3.32, 9.34, 14.85], [1.99, 1.48, 14.85], [3.96, 2.57, 15.16], [1.97, 5.85, 16.08], [1.33, 10.88, 16.39], [0.01, 6.94, 16.39], [0.65, 4.1, 16.71], [0.01, 9.13, 17.01], [3.96, 1.27, 17.03], [1.98, 8.49, 17.95], [1.99, 0.62, 17.97], [2.64, 5.65, 18.27], [1.99, 2.81, 18.59], [3.32, 10.67, 18.59], [3.96, 3.9, 18.9], [1.97, 7.18, 19.82], [0.01, 8.27, 20.13], [1.33, 0.41, 20.13], [0.65, 5.43, 20.45], [0.01, 10.47, 20.75], [3.96, 2.6, 20.77], [1.98, 9.82, 21.69], [1.99, 1.95, 21.71], [2.64, 6.99, 22.01], [1.99, 4.15, 22.33], [3.32, 0.2, 22.33], [3.96, 5.24, 22.64], [1.66, 8.35, 23.49], [3.58, 9.35, 23.97], [1.16, 1.36, 23.69], [0.26, 6.76, 24.48], [0.35, 11.4, 24.74], [3.64, 3.61, 24.2], [2.38, 10.62, 25.87], [1.66, 3.16, 25.05], [2.44, 8.11, 25.93], [3.05, 1.38, 25.43], [0.93, 7.1, 27.77], [3.2, 6.01, 26.42], [0.98, 11.03, 29.15], [1.22, 4.81, 26.57], [0.32, -0.0, 27.14], [0.48, 9.31, 26.59], [3.28, 2.17, 27.59], [1.22, 2.93, 28.49], [1.05, 6.96, 39.42], [3.03, 8.94, 37.43], [1.05, 6.97, 35.44], [3.02, 8.84, 33.55], [1.04, 7.03, 31.29], [2.88, 8.99, 28.97], [1.05, 3.03, 39.42], [3.03, 5.0, 37.43], [1.05, 3.03, 35.44], [3.04, 5.04, 33.51], [1.08, 3.34, 31.44], [3.15, 5.0, 29.13], [1.05, 10.9, 39.42], [3.03, 1.07, 37.43], [1.05, 10.9, 35.44], [3.05, 1.12, 33.52], [1.01, 10.63, 31.69], [3.01, 1.08, 30.06]], "largest_force_eV_per_A": 0.051}, "notes_on_the_results": {"warnings": ["The joined cell has rearranged, moving an atom of Cu in Cu₂S by 2.6 Å, and another search could end elsewhere.", "The crystals have begun to react or mix, and the values include that. These atoms have lost at least half of their shortest bonds to their own crystal, and are bonded to the other: 1 S of Cu₂S (from Cu to Mg) and 1 Cu of Cu₂S (from S to Pr).", "Alone, the slab of Cu₂S has rearranged, moving an atom of Cu by 1.2 Å. Its bare levels are that slab's, and the work is measured against it.", "In the joined cell, through much of the slab of Cu₂S, some distances between neighbours have changed by about 0.5 Å beyond any strain, so it may no longer have the structure that is named."]}, "run_times": ["structure search with the learned potential PET-MAD and D3 (90 atoms): 252 s on 16 vCPUs (AMD EPYC).", "r²SCAN+rVV10 potentials and edges of a bulk crystal in our DFT code (12 atoms): 11 s on 16 vCPUs (Intel Xeon).", "HSE06 band edges of a bulk crystal in our DFT code (12 atoms): 13 s on 16 vCPUs (AMD EPYC).", "r²SCAN+rVV10 relaxation of a slab in our DFT code, 3 runs (72 to 90 atoms): 98 to 526 s each on 16 vCPUs (AMD EPYC).", "r²SCAN+rVV10 single point of a slab in our DFT code, 3 runs (72 to 90 atoms): 161 to 350 s each on 16 vCPUs (AMD EPYC).", "r²SCAN+rVV10 relaxation of a slab in our DFT code, 2 runs (18 atoms): 60 to 84 s each on 16 vCPUs (AMD EPYC).", "r²SCAN+rVV10 single point of a slab in our DFT code, 2 runs (18 atoms): 30 to 32 s each on 16 vCPUs (AMD EPYC)."]}